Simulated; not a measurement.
{"series": "Ordered monolayers: R = butyl; bare TiC(100); 5.36 molecules per nm²", "what_changes": "the head", "about": "These values are gathered from the members' own records, and the series may have further members that aren't given here. A pair of members is compared in the methods that have both. The methods disagree on it if two put it in opposite orders, each by more than any stated margin, and it's otherwise too close to tell if one is within that margin. Signs are counted likewise. A percentage is null where the mean size is within the margin. Agreement between methods doesn't show that they're right.", "quantities": [{"quantity": "the energy of the equation, per molecule, in eV", "methods_and_checks": ["Plane-wave PAW DFT in VASP 6.6.1, at 0 K with no vibrations. rev-vdW-DF2 relaxed the structures, and r²SCAN+rVV10, optB88-vdW and BEEF-vdW are single points on those. This slab is thin: with four more planes, two layers' changes of work function moved by 0.10 and 0.06 eV (5 and 19%), and the energy moved by at most 0.05 eV (4%). These calculations missed our marks against measured monolayers, as their changes of work function are off by 69 to 87%, mostly too negative, and their energies are unchecked. A second, harder search of 55 random layers found a packing over 0.1 eV lower for 3 of them, by up to 0.3 eV (16%). It moved their changes of work function, which depend strongly on the packing, by about 0.14 eV (12%) on average, and by up to 1.6 eV."], "members": [{"member": "R–COOH → RCOO* + ½ H₂", "rev-vdW-DF2": -1.22, "r²SCAN+rVV10": -1.27, "optB88-vdW": -1.53, "BEEF-vdW": -0.89}, {"member": "R–NH₂ → RNH₂*", "rev-vdW-DF2": -1.05, "r²SCAN+rVV10": -1.12, "optB88-vdW": -1.22, "BEEF-vdW": -0.71}, {"member": "R–SH → RS* + ½ H₂", "rev-vdW-DF2": -0.96, "r²SCAN+rVV10": -0.93, "optB88-vdW": -1.03, "BEEF-vdW": -0.51}], "agreement": {"margin": 0.1, "all methods": {"on_each_member's_sign": {"agree": 3, "disagree": 0}, "on_each_pair's_order": {"agree": 2, "disagree": 0, "too_close_to_tell": 1}}, "r²SCAN+rVV10 against rev-vdW-DF2": {"on_each_member's_sign": {"agree": 3, "disagree": 0}, "on_each_pair's_order": {"agree": 2, "disagree": 0, "too_close_to_tell": 1}, "mean_difference": -0.03, "mean_absolute_difference_as_percent_of_the_mean_size": 4.6, "mean_absolute_difference_in_changes_between_members_as_percent_of_their_mean_size": 38.5}, "optB88-vdW against rev-vdW-DF2": {"on_each_member's_sign": {"agree": 3, "disagree": 0}, "on_each_pair's_order": {"agree": 2, "disagree": 0, "too_close_to_tell": 1}, "mean_difference": -0.183, "mean_absolute_difference_as_percent_of_the_mean_size": 17.0, "mean_absolute_difference_in_changes_between_members_as_percent_of_their_mean_size": 92.3}, "BEEF-vdW against rev-vdW-DF2": {"on_each_member's_sign": {"agree": 3, "disagree": 0}, "on_each_pair's_order": {"agree": 2, "disagree": 0, "too_close_to_tell": 1}, "mean_difference": 0.373, "mean_absolute_difference_as_percent_of_the_mean_size": 34.7, "mean_absolute_difference_in_changes_between_members_as_percent_of_their_mean_size": 46.2}}}, {"quantity": "the change of work function, in eV", "methods_and_checks": ["Plane-wave PAW DFT in VASP 6.6.1, at 0 K with no vibrations. rev-vdW-DF2 relaxed the structures, and r²SCAN+rVV10, optB88-vdW and BEEF-vdW are single points on those. This slab is thin: with four more planes, two layers' changes of work function moved by 0.10 and 0.06 eV (5 and 19%), and the energy moved by at most 0.05 eV (4%). These calculations missed our marks against measured monolayers, as their changes of work function are off by 69 to 87%, mostly too negative, and their energies are unchecked. A second, harder search of 55 random layers found a packing over 0.1 eV lower for 3 of them, by up to 0.3 eV (16%). It moved their changes of work function, which depend strongly on the packing, by about 0.14 eV (12%) on average, and by up to 1.6 eV."], "members": [{"member": "R–COOH → RCOO* + ½ H₂", "rev-vdW-DF2": -0.37, "r²SCAN+rVV10": -0.34, "optB88-vdW": -0.33, "BEEF-vdW": -0.2}, {"member": "R–NH₂ → RNH₂*", "rev-vdW-DF2": -2.59, "r²SCAN+rVV10": -2.64, "optB88-vdW": -2.56, "BEEF-vdW": -2.54}, {"member": "R–SH → RS* + ½ H₂", "rev-vdW-DF2": -2.12, "r²SCAN+rVV10": -2.22, "optB88-vdW": -2.1, "BEEF-vdW": -2.0}], "agreement": {"margin": 0.3, "all methods": {"on_each_member's_sign": {"agree": 2, "disagree": 0, "too_close_to_tell": 1}, "on_each_pair's_order": {"agree": 3, "disagree": 0}}, "r²SCAN+rVV10 against rev-vdW-DF2": {"on_each_member's_sign": {"agree": 3, "disagree": 0}, "on_each_pair's_order": {"agree": 3, "disagree": 0}, "mean_difference": -0.04, "mean_absolute_difference_as_percent_of_the_mean_size": 3.5, "mean_absolute_difference_in_changes_between_members_as_percent_of_their_mean_size": 5.9}, "optB88-vdW against rev-vdW-DF2": {"on_each_member's_sign": {"agree": 3, "disagree": 0}, "on_each_pair's_order": {"agree": 3, "disagree": 0}, "mean_difference": 0.03, "mean_absolute_difference_as_percent_of_the_mean_size": 1.8, "mean_absolute_difference_in_changes_between_members_as_percent_of_their_mean_size": 0.9}, "BEEF-vdW against rev-vdW-DF2": {"on_each_member's_sign": {"agree": 2, "disagree": 0, "too_close_to_tell": 1}, "on_each_pair's_order": {"agree": 3, "disagree": 0}, "mean_difference": 0.113, "mean_absolute_difference_as_percent_of_the_mean_size": 6.7, "mean_absolute_difference_in_changes_between_members_as_percent_of_their_mean_size": 5.4}}}]}